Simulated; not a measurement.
{"formula": "Cs2RuP4O13", "space_group": "P-1", "property": "altermagnetism and spin splitting", "method": {"name": "r²SCAN", "program": "dft", "known_error": "Its classing of a given order agreed with a second analysis for all 137 antiferromagnets in our tests, so it is as sure as the calculated order and structure."}, "notes": ["The remaining notes are on the crystal's structure and ground state.", "r²SCAN can choose the wrong magnetic order, or give one to a crystal that really has none."], "caution": "The crystal's structure or ground state is in some doubt; see the notes after the results.", "values": {"is_altermagnet": false, "largest_spin_moment_within_a_sphere_μB": 1.12}, "structure": {"cell": {"a": 5.107, "b": 7.996, "c": 15.963, "alpha": 84.88, "beta": 84.28, "gamma": 79.96}, "sites": [["Cs", "2i", 0.1771, 0.2433, 0.4876], ["Cs", "2i", 0.2315, 0.1994, 0.9711], ["Ru", "2i", 0.054, 0.435, 0.242], ["P", "2i", 0.1607, 0.9135, 0.6939], ["P", "2i", 0.1861, 0.8168, 0.2125], ["P", "2i", 0.3787, 0.7261, 0.8481], ["P", "2i", 0.4834, 0.5914, 0.3363], ["O", "2i", 0.0116, 0.1018, 0.7119], ["O", "2i", 0.059, 0.6705, 0.188], ["O", "2i", 0.0539, 0.1995, 0.296], ["O", "2i", 0.234, 0.5795, 0.8318], ["O", "2i", 0.2111, 0.4709, 0.6688], ["O", "2i", 0.2437, 0.9403, 0.1424], ["O", "2i", 0.2866, 0.8078, 0.9277], ["O", "2i", 0.3092, 0.9245, 0.6104], ["O", "2i", 0.3178, 0.3442, 0.1539], ["O", "2i", 0.3459, 0.4455, 0.3143], ["O", "2i", 0.3487, 0.8654, 0.7686], ["O", "2i", 0.3806, 0.6612, 0.418], ["O", "2i", 0.4462, 0.7378, 0.2589]], "relaxed_in": "r²SCAN", "starting_structure": "a guess, made by putting other elements into another crystal's structure, and relaxing or resizing it with learned potentials"}, "ground_state": {"method": "r²SCAN", "program": "dft", "energy_above_hull_meV_per_atom": 0, "magnetic_order": "antiferromagnetic"}, "notes_on_the_results": {"notes": ["In the calculated order, spins are opposed in all of the Ru–Ru pairs at 5.11 Å. The real crystal's pattern can be another.", "It isn't an altermagnet, since a translation takes one spin's atoms to the other's, which makes the two spins' bands the same at every k-point. None of the orders that were searched is one.", "The remaining notes are on the crystal's structure and ground state.", "Without a U, the gap in r²SCAN of a compound with moments on an open d shell can be several times too narrow.", "The ground state leaves out spin–orbit coupling, which is strong on Ru, and can change or remove the moments, and with them the order and any gap."]}}